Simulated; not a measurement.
{"material": "I-4 Zr₃Te(100) on P-4m2 Ga₂AsP(100) [zincblende (110)]", "family": "metals on semiconductors and insulators", "design": {"substrate": "Ga2AsP", "film": "Zr3Te", "fit": 1}, "method": "One abrupt interface between two stoichiometric slabs in vacuum, at 0 K, with the film strained to the substrate. Indices are on the axes of each space group's standard setting. Each crystal was relaxed beforehand in r²SCAN+rVV10 in VASP. The learned potential PET-MAD ranked its faces and endings, and with D3 chose the arrangement, and but for magnetic metals and some other magnets set the film's thinning and inner displacements and each slab's far face, which DFT holds as they are. r²SCAN+rVV10 in our DFT code (PAW, 480 eV, dipole correction) relaxed up to 6 Å on each side of the interface, and the same atoms of each slab alone, for up to three pairs of endings. The values are those of the pair with the highest work of separation less the cost of its two cuts, which is the potential's less what the bare slabs gain in DFT. Band edges are those of the unstrained bulk crystals in HSE06, plus any spin–orbit shift from r²SCAN in VASP, lined up by the atoms' potentials in each slab's middle, and followed to the interface along any field there.", "check_against_measurements": {"summary": "The barriers were compared with published measurements on 249 pairs, whatever face was measured and with a pair's two barriers related by its measured gap, and were 0.45 eV off for electrons and 0.53 for holes (root mean square), with the largest misses on wide gaps. Their differences between two substrates under one metal beat predicting none, though for electrons only narrowly without the gaps of over 5 eV, but those between two metals on one substrate didn't: they were 0.44 eV off against 0.38, though 70% of those measured at 0.2 eV or more had the right sign. The works were compared with those of 62 pairs, mostly from liquid drops on ceramics or glass and then raised by 28% (the median by which the solid metals' calculated surface energies exceed their liquids' measured surface tensions), and were 0.76 J/m² too high on average, most of all on nitrides, SiC and diamond, and their differences were worse than predicting none (1.04 against 0.54 J/m²). The dipole is unchecked. Where two metals' barriers were calculated to differ by 0.65 eV or more, the measured difference was typically a third of that, so a ranking of metals is the calculation's, and may not hold in real contacts. The 25 electron barriers that were calculated at 0.6 eV or less, with 1.5 eV or more for holes, were 0.5 eV too low on average. About a fifth of the library was added after this comparison: most of its magnets, ordered alloys and semimetals, every crystal of over 24 atoms, and those with Pr, Nd or a noble gas. Eleven electron barriers with those metals, seven of them Cr's, were then 0.77 eV off, or 0.43 without Cr on BN, which was 2.2 eV too low. Three more were stopped unfinished.", "properties": {"electron barrier": {"bar": "missed, with an error in a change of substrate of 0.63 eV, against a bar of 0.40 and 1.31 for predicting no change", "least_change_taken_as_resolved": "0.65 eV"}, "hole barrier": {"bar": "missed, with an error in a change of substrate of 0.80 eV, against a bar of 0.40 and 1.71 for predicting no change", "least_change_taken_as_resolved": "0.8 eV"}}, "failed": {"a barrier's change between two metals on one substrate": "an error of 0.44 eV, against a bar of 0.40 and 0.38 for predicting no change", "work of separation": "an error in a change of 1.04 J/m², against a bar of 0.45 and 0.54 for predicting no change"}}, "known_limit": "Against measurements of liquid metals on crystals with a gap, this method's works of separation did worse than predicting no change. They are those of ideal, clean faces, and can be many times the measured ones, above all on diamond, SiC and nitrides.", "warnings": ["Under this face, Ga₂AsP's ordered cell has planes with unlike shares of As and P, where a random alloy's are alike. So its bare levels and the values belong to this ordering and ending, and needn't be the alloy's.", "Ga₂AsP is a small ordered cell, which stands for a crystal whose mixed atoms are usually disordered. Its gap and band edges may differ from a random one's by a few tenths of an eV.", "Nothing tests how far the two crystals would react in time, or whether this interface could be grown. Other faces, endings or oxygen contents can give very different values."], "substrate": {"formula": "Ga2AsP", "space_group": "P-4m2", "lattice_lengths_A": [3.912, 3.912, 5.561], "face": "(100)", "cells_in_the_ending": 1, "outer_planes_before_relaxing": "GaP, GaAs at 2.0 Å", "on_the_relaxed_bare_face": "each element's outermost atom lies at a depth of 0.0 Å for P, 0.5 Å for Ga and 2.1 Å for As", "hse06_gap_eV": 1.76, "r2scan_rvv10_gap_without_spin_orbit_coupling_eV": 1.45, "spin_orbit_coupling_included": true, "bare_ionisation_energy_eV": 5.4, "bare_electron_affinity_eV": 3.64}, "film": {"formula": "Zr3Te", "space_group": "I-4", "lattice_lengths_A": [11.365, 11.365, 5.649], "face": "(100)", "cells_in_the_ending": 1, "outer_planes_before_relaxing": "Zr₂, ZrTe at 0.9 Å, ZrTe at 1.5 Å, Zr₂ at 2.2 Å", "on_the_relaxed_bare_face": "each element's outermost atom lies at a depth of 0.0 Å for Zr and 0.1 Å for Te", "note": "The lattice lengths are the unstrained crystal's, and the bare levels the strained film's.", "bare_work_function_eV": 3.23}, "fit": "1 cell of Zr₃Te(100) on 3 of Ga₂AsP(100), with [001] along [001], in 65.3 Å² and 120 atoms; the film is strained by +3.3% and −1.6% in the plane and −0.9% along its normal", "values": {"electron_barrier_eV": 0.86, "hole_barrier_eV": 0.9, "work_of_separation_J_per_m2": 2.25, "shortest_distance_across_A": 2.53, "interface_dipole_eV": -1.27}, "standard_errors": {}, "definitions": {"electron_barrier_eV": "The substrate's conduction edge less the Fermi level.", "hole_barrier_eV": "The Fermi level less the substrate's valence edge.", "work_of_separation_J_per_m2": "The energy to part the interface into two relaxed slabs, with the film still strained.", "shortest_distance_across_A": "The shortest distance between an atom of the substrate and one of the film.", "interface_dipole_eV": "How far joining raises the film's levels against the substrate's, from where a common vacuum level puts them."}, "search": ["the learned potential PET-MAD, with D3's dispersion, relaxed 96 placings of 6 pairs of endings, and has a work of separation of 2.32 J/m² for this one", "Ga₂AsP ends, before relaxing and in one cell of its face, in GaP, GaAs at 2.0 Å", "Zr₃Te ends, before relaxing and in one cell of its face, in Zr₂, ZrTe at 0.9 Å, ZrTe at 1.5 Å, Zr₂ at 2.2 Å", "Ga₂AsP's indices are on its ordered cell's axes, and its (100) is the (110) face of its parent zincblende"], "other_endings": ["in the same DFT with Ga₂AsP ending in GaAs, GaP at 2.0 Å, which ranks 0.20 J/m² behind: electron barrier 0.80 eV, hole barrier 0.96 eV, dipole −1.19 eV and work of separation 2.04 J/m², with a bare ionisation energy of 5.38 eV for Ga₂AsP and Zr–As nearest across (its joined cell's furthest atom, of As, moved 0.71 Å)", "in the same DFT with Zr₃Te ending in Zr, ZrTe at 0.7 Å, Zr at 0.9 Å, ZrTe at 1.6 Å, which ranks 0.33 J/m² behind: electron barrier 0.99 eV, hole barrier 0.77 eV, dipole −1.40 eV and work of separation 1.91 J/m², with a bare work function of 3.23 eV for Zr₃Te and Zr–P nearest across (its joined cell's furthest atom, of Ga, moved 1.00 Å)"], "bonding": "shortest distance across 2.53 Å (Zr–P, the film's atom first); contacts within 1.17 times their covalent radii and 0.7 Å of both atoms' shortest: Zr–P 9.2 per nm² at 2.53–3.07 Å, Zr–Ga 12.3 per nm² at 2.65–3.16 Å", "structure": {"cell_A": [[0.0, 5.561, 0.0], [-11.737, 0.0, 0.0], [0.0, 0.0, 53.76]], "symbols": "Ga As Ga P Ga As Ga P Ga As Ga P Ga As Ga P Ga As Ga P Ga As Ga P Ga As Ga P Ga As Ga P Ga As Ga P Ga As Ga P Ga As Ga P Ga As Ga P Ga As Ga P Ga As Ga P Ga As Ga P Ga As Ga P Ga As Ga P Ga As Ga P Zr Zr Te Zr Zr Te Zr Zr Zr Zr Te Zr Zr Te Zr Zr Zr Zr Te Zr Zr Te Zr Zr Zr Zr Te Zr Zr Te Zr Zr Zr Zr Te Zr Zr Te Zr Zr Zr Zr Te Zr Zr Te Zr Zr", "substrate_atoms": 72, "positions_from_the_learned_potential_A": [[-5.87, 4.55, 8.08], [-7.82, 0.17, 7.34], [-7.82, 1.43, 9.46], [-5.86, 2.78, 9.61], [-5.86, 4.15, 11.56], [-7.82, 0.04, 11.5], [-7.82, 1.44, 13.49], [-5.87, 2.78, 13.49], [-5.87, 4.12, 15.45], [-7.82, 0.0, 15.45], [-7.82, 1.44, 17.4], [-5.87, 2.78, 17.4], [-5.87, 4.12, 19.36], [-7.82, 0.0, 19.36], [-7.82, 1.44, 21.31], [-5.87, 2.78, 21.31], [-5.87, 4.12, 23.27], [-7.82, 0.0, 23.27], [-7.8, 1.42, 25.24], [-5.86, 2.75, 25.22], [-5.9, 3.99, 27.21], [-7.77, 5.56, 27.24], [-8.0, 1.25, 29.33], [-5.91, 2.55, 29.16], [-1.96, 4.55, 8.08], [-3.91, 0.17, 7.34], [-3.91, 1.43, 9.46], [-1.95, 2.78, 9.61], [-1.95, 4.15, 11.56], [-3.91, 0.04, 11.5], [-3.91, 1.44, 13.49], [-1.96, 2.78, 13.49], [-1.96, 4.12, 15.45], [-3.91, 0.0, 15.45], [-3.91, 1.44, 17.4], [-1.96, 2.78, 17.4], [-1.96, 4.12, 19.36], [-3.91, 0.0, 19.36], [-3.91, 1.44, 21.31], [-1.96, 2.78, 21.31], [-1.96, 4.12, 23.27], [-3.91, 0.0, 23.27], [-3.93, 1.38, 25.28], [-2.0, 2.77, 25.26], [-1.98, 4.13, 27.2], [-3.97, 5.5, 27.33], [-4.23, 0.88, 29.6], [-1.66, 3.21, 29.42], [-9.78, 4.55, 8.08], [-11.74, 0.17, 7.34], [-11.73, 1.43, 9.46], [-9.78, 2.78, 9.61], [-9.78, 4.15, 11.56], [-11.73, 0.04, 11.5], [0.0, 1.44, 13.49], [-9.78, 2.78, 13.49], [-9.78, 4.12, 15.45], [0.0, 0.0, 15.45], [0.0, 1.44, 17.4], [-9.78, 2.78, 17.4], [-9.78, 4.12, 19.36], [0.0, 0.0, 19.36], [0.0, 1.44, 21.31], [-9.78, 2.78, 21.31], [-9.78, 4.12, 23.27], [0.0, 0.0, 23.27], [-0.02, 1.5, 25.14], [-9.77, 2.77, 25.16], [-9.76, 4.27, 26.96], [-0.05, 0.04, 27.04], [-11.51, 1.65, 28.79], [-9.62, 2.94, 28.82], [-2.25, 2.14, 46.42], [-11.38, 3.53, 46.0], [-2.34, 4.91, 46.18], [-6.08, 0.88, 45.65], [-4.7, 3.48, 45.03], [-8.95, 1.93, 45.31], [-0.11, 0.81, 44.73], [-8.69, 4.76, 44.23], [-3.56, 0.96, 43.79], [-1.45, 3.46, 43.6], [-6.0, 5.05, 43.04], [-6.89, 2.25, 43.01], [-10.13, 2.32, 42.5], [-10.94, 5.1, 42.28], [-3.83, 3.36, 41.74], [-1.63, 1.01, 41.47], [-8.27, 4.83, 41.14], [-5.19, 0.9, 40.6], [-8.06, 2.04, 40.31], [-0.51, 3.56, 40.24], [-10.62, 0.75, 39.51], [-3.07, 4.89, 39.44], [-5.92, 3.65, 39.17], [-2.84, 2.12, 38.62], [-9.45, 3.76, 38.23], [-7.27, 0.57, 37.97], [-0.13, 2.33, 37.43], [-1.0, 5.11, 37.32], [-4.28, 5.11, 36.79], [-5.11, 2.34, 36.69], [-9.68, 0.59, 36.15], [-7.53, 3.78, 35.89], [-2.41, 2.09, 35.53], [-11.07, 3.7, 34.94], [-2.21, 4.85, 34.69], [-6.37, 0.76, 34.62], [-4.77, 3.53, 33.89], [-8.93, 2.09, 33.83], [-0.1, 0.93, 33.65], [-8.64, 4.88, 33.06], [-3.62, 0.92, 32.61], [-1.53, 3.32, 32.35], [-6.1, 5.11, 31.8], [-6.87, 2.32, 31.7], [-10.09, 2.16, 31.17], [-10.93, 4.91, 31.4], [-3.93, 3.49, 30.57], [-1.57, 0.72, 30.49]], "relaxed_positions_A": [[-5.87, 4.55, 8.08], [-7.82, 0.17, 7.34], [-7.82, 1.43, 9.46], [-5.86, 2.78, 9.61], [-5.86, 4.15, 11.56], [-7.82, 0.04, 11.5], [-7.82, 1.44, 13.49], [-5.87, 2.78, 13.49], [-5.87, 4.12, 15.45], [-7.82, 0.0, 15.45], [-7.82, 1.44, 17.4], [-5.87, 2.78, 17.4], [-5.87, 4.12, 19.36], [-7.82, 0.0, 19.36], [-7.82, 1.44, 21.31], [-5.87, 2.78, 21.31], [-5.87, 4.12, 23.27], [-7.82, 0.0, 23.27], [-7.79, 1.42, 25.25], [-5.86, 2.76, 25.22], [-5.87, 4.0, 27.22], [-7.75, 5.55, 27.24], [-7.95, 1.3, 29.3], [-5.85, 2.59, 29.18], [-1.96, 4.55, 8.08], [-3.91, 0.17, 7.34], [-3.91, 1.43, 9.46], [-1.95, 2.78, 9.61], [-1.95, 4.15, 11.56], [-3.91, 0.04, 11.5], [-3.91, 1.44, 13.49], [-1.96, 2.78, 13.49], [-1.96, 4.12, 15.45], [-3.91, 0.0, 15.45], [-3.91, 1.44, 17.4], [-1.96, 2.78, 17.4], [-1.96, 4.12, 19.36], [-3.91, 0.0, 19.36], [-3.91, 1.44, 21.31], [-1.96, 2.78, 21.31], [-1.96, 4.12, 23.27], [-3.91, 0.0, 23.27], [-3.92, 1.4, 25.28], [-1.98, 2.79, 25.25], [-1.95, 4.15, 27.21], [-3.94, 5.52, 27.29], [-4.19, 0.89, 29.59], [-1.75, 3.19, 29.39], [-9.78, 4.55, 8.08], [-11.74, 0.17, 7.34], [-11.73, 1.43, 9.46], [-9.78, 2.78, 9.61], [-9.78, 4.15, 11.56], [-11.73, 0.04, 11.5], [0.0, 1.44, 13.49], [-9.78, 2.78, 13.49], [-9.78, 4.12, 15.45], [0.0, 0.0, 15.45], [0.0, 1.44, 17.4], [-9.78, 2.78, 17.4], [-9.78, 4.12, 19.36], [0.0, 0.0, 19.36], [0.0, 1.44, 21.31], [-9.78, 2.78, 21.31], [-9.78, 4.12, 23.27], [0.0, 0.0, 23.27], [-0.01, 1.5, 25.16], [-9.76, 2.77, 25.17], [-9.76, 4.25, 26.99], [-0.02, 0.07, 27.07], [-11.58, 1.69, 28.84], [-9.63, 2.9, 28.85], [-2.29, 2.1, 46.49], [-11.42, 3.49, 46.07], [-2.38, 4.87, 46.26], [-6.11, 0.84, 45.72], [-4.73, 3.44, 45.1], [-8.99, 1.89, 45.39], [-0.15, 0.77, 44.81], [-8.72, 4.72, 44.3], [-3.6, 0.92, 43.86], [-1.49, 3.42, 43.67], [-6.03, 5.01, 43.11], [-6.93, 2.21, 43.09], [-10.17, 2.28, 42.58], [-10.98, 5.06, 42.35], [-3.87, 3.32, 41.81], [-1.66, 0.97, 41.55], [-8.31, 4.79, 41.21], [-5.23, 0.86, 40.67], [-8.1, 2.0, 40.39], [-0.55, 3.52, 40.31], [-10.66, 0.71, 39.58], [-3.11, 4.84, 39.51], [-5.95, 3.6, 39.24], [-2.88, 2.08, 38.69], [-9.49, 3.72, 38.31], [-7.31, 0.53, 38.04], [-0.17, 2.28, 37.5], [-1.03, 5.07, 37.39], [-4.32, 5.07, 36.87], [-5.15, 2.3, 36.76], [-9.72, 0.55, 36.22], [-7.57, 3.74, 35.96], [-2.48, 2.05, 35.58], [-11.07, 3.64, 35.03], [-2.25, 4.81, 34.77], [-6.36, 0.69, 34.69], [-4.82, 3.48, 33.92], [-8.92, 2.03, 33.89], [-0.12, 0.85, 33.71], [-8.68, 4.83, 33.11], [-3.66, 0.92, 32.67], [-1.48, 3.3, 32.45], [-6.12, 5.09, 31.84], [-6.9, 2.29, 31.72], [-10.09, 2.1, 31.23], [-10.93, 4.87, 31.39], [-3.91, 3.5, 30.65], [-1.58, 0.76, 30.61]], "largest_force_eV_per_A": 0.047}, "run_times": ["structure search with the learned potential PET-MAD and D3 (120 atoms): 446 s on 16 vCPUs (AMD EPYC).", "r²SCAN+rVV10 potentials and edges of a bulk crystal in our DFT code (4 atoms): 7 s on 16 vCPUs (Intel Xeon).", "HSE06 band edges of a bulk crystal in our DFT code (4 atoms): 6 s on 16 vCPUs (AMD EPYC).", "r²SCAN+rVV10 relaxation of a slab in our DFT code, 7 runs (48 to 120 atoms): 58 to 474 s each on 16 vCPUs (AMD EPYC, Intel Xeon).", "r²SCAN+rVV10 single point of a slab in our DFT code, 3 runs (120 atoms): 198 to 461 s each on 60 vCPUs (AMD EPYC, Intel Xeon).", "r²SCAN+rVV10 single point of a slab in our DFT code, 4 runs (48 to 72 atoms): 73 to 110 s each on 16 vCPUs (AMD EPYC, Intel Xeon)."]}